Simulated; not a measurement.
{"formula": "Ba2YS3", "space_group": "C2/m", "property": "phonon spectrum", "method": {"name": "harmonic phonons by finite displacements in r²SCAN+rVV10", "program": "The DFT code for the forces and phonopy 4.13 for the interpolation, with our own scripts for the force constants and sums", "known_error": "In our tests on crystals that r²SCAN makes metals without moments, the entropy at 298 K was typically 2% from the measured one and at worst 13% too low (13 crystals), the highest optical frequency at Γ, without any longitudinal shift, typically 4% and at worst 14% (14), and the zone's boundary wasn't tested."}, "notes": ["The force constants are from frozen waves at 6 distinct wavevectors, on a superlattice that is at least 14 Å across.", "The electrons are smeared by 0.15 eV, which weakens any anomaly that comes from the Fermi surface.", "The sums over the modes are given whether or not the crystal survives to each temperature, and leave out anharmonicity, thermal expansion and the electrons' part.", "The k-points can move a metal's low modes far: in our tests a denser mesh raised one by half in one metal, and made a large imaginary one real in another.", "An instability that the Fermi surface causes between the calculated wavevectors could be missed, as could a weak one to a uniform strain.", "The Debye temperature is that of a Debye spectrum with the same mean frequency, and can lie far from the usual one, which rests on the sound waves.", "The dispersion's lines are in the reciprocal axes of the conventional cell, and run from Γ up to the wave that doubles the primitive cell. A point with * is interpolated, which is least sure for the lowest branches, and can make a real mode imaginary.", "Wavevectors q are in the reciprocal axes of the conventional cell. After ≡ comes the shortest equivalent one."], "values": {"has_imaginary_modes": false, "highest_frequency_cm-1": 264, "optical_frequencies_at_gamma_cm-1": [82, 84, 86, 88, 93, 95, 98, 101, 107, 119, 124, 124, 137, 140, 144, 198, 198, 199, 200, 202, 206, 210, 210, 219, 227, 236, 238, 239, 242, 249, 250, 252, 264], "frequencies_at_zone_boundary_cm-1": {"q = (1, 0, 0) ≡ (0, 1, 0)": [53, 56, 73, 74, 79, 80, 83, 88, 94, 99, 101, 103, 109, 114, 115, 124, 129, 154, 197, 197, 200, 200, 204, 205, 208, 215, 218, 220, 227, 237, 237, 241, 247, 249, 252, 263], "q = (1/2, 1/2, 0)": [57, 61, 72, 72, 81, 82, 85, 93, 95, 99, 103, 103, 107, 114, 115, 121, 127, 140, 196, 197, 200, 201, 203, 206, 208, 212, 215, 224, 231, 233, 240, 243, 245, 246, 253, 260], "q = (0, 0, 1/2)": [64, 66, 69, 69, 82, 84, 86, 89, 90, 95, 100, 101, 107, 119, 123, 126, 137, 139, 195, 196, 199, 202, 206, 207, 207, 209, 219, 220, 231, 239, 241, 243, 244, 245, 255, 257], "q = (1/2, 1/2, 1/2)": [64, 68, 71, 74, 74, 76, 78, 80, 91, 98, 102, 105, 110, 110, 118, 123, 127, 152, 196, 198, 202, 202, 204, 204, 208, 209, 217, 224, 231, 238, 241, 241, 248, 248, 250, 263], "q = (1, 0, 1/2) ≡ (0, 1, 1/2)": [66, 71, 71, 71, 72, 77, 82, 90, 94, 97, 101, 104, 106, 115, 119, 120, 120, 140, 194, 195, 200, 203, 204, 207, 208, 211, 218, 224, 228, 236, 242, 243, 245, 245, 255, 258]}, "dispersion_cm-1": {"(ζ, 0, 0)": {"ζ = 0": [0, 0, 0, 82, 84, 86, 88, 93, 95, 98, 101, 107, 119, 124, 124, 137, 140, 144, 198, 198, 199, 200, 202, 206, 210, 210, 219, 227, 236, 238, 239, 242, 249, 250, 252, 264], "ζ = 1/2*": [66, 68, 69, 70, 78, 80, 88, 89, 92, 95, 99, 105, 107, 114, 119, 126, 131, 133, 196, 198, 198, 203, 204, 206, 207, 213, 215, 223, 231, 234, 241, 241, 245, 247, 253, 259], "ζ = 1": [53, 56, 73, 74, 79, 80, 83, 88, 94, 99, 101, 103, 109, 114, 115, 124, 129, 154, 197, 197, 200, 200, 204, 205, 208, 215, 218, 220, 227, 237, 237, 241, 247, 249, 252, 263]}, "(0, ζ, 0)": {"ζ = 0": [0, 0, 0, 82, 84, 86, 88, 93, 95, 98, 101, 107, 119, 124, 124, 137, 140, 144, 198, 198, 199, 200, 202, 206, 210, 210, 219, 227, 236, 238, 239, 242, 249, 250, 252, 264], "ζ = 1/2*": [28, 45, 56, 74, 82, 85, 85, 91, 92, 98, 103, 106, 111, 114, 122, 134, 137, 147, 196, 197, 201, 201, 202, 206, 210, 211, 218, 222, 231, 237, 239, 241, 247, 252, 253, 262], "ζ = 1": [53, 56, 73, 74, 79, 80, 83, 88, 94, 99, 101, 103, 109, 114, 115, 124, 129, 154, 197, 197, 200, 200, 204, 205, 208, 215, 218, 220, 227, 237, 237, 241, 247, 249, 252, 263]}, "(0, 0, ζ)": {"ζ = 0": [0, 0, 0, 82, 84, 86, 88, 93, 95, 98, 101, 107, 119, 124, 124, 137, 140, 144, 198, 198, 199, 200, 202, 206, 210, 210, 219, 227, 236, 238, 239, 242, 249, 250, 252, 264], "ζ = 1/4*": [37, 37, 47, 80, 83, 84, 89, 91, 92, 96, 100, 102, 119, 123, 124, 132, 137, 140, 197, 197, 198, 201, 205, 206, 208, 208, 219, 225, 233, 239, 240, 242, 247, 249, 254, 260], "ζ = 1/2": [64, 66, 69, 69, 82, 84, 86, 89, 90, 95, 100, 101, 107, 119, 123, 126, 137, 139, 195, 196, 199, 202, 206, 207, 207, 209, 219, 220, 231, 239, 241, 243, 244, 245, 255, 257]}}, "density_of_states": {"bin_width_cm-1": 20, "percent_of_modes": [0, 1, 3, 10, 15, 12, 8, 2, 0, 8, 17, 10, 13, 2]}, "mean_frequency_cm-1": 159, "mean_frequency_by_element_cm-1": {"Ba": 95, "Y": 127, "S": 213}, "debye_temperature_of_the_mean_frequency_K": 306, "widest_gap_cm-1": 40, "branch_groups": [{"branches": 18, "range_cm-1": [0, 154], "kinetic_energy_percent": {"Ba": 64, "Y": 28}}, {"branches": 18, "range_cm-1": [194, 264], "kinetic_energy_percent": {"S": 92}}], "zero_point_energy_meV_per_atom": 29.6, "vibrational_free_energy_meV_per_atom": {"50 K": 29, "100 K": 25, "200 K": 5, "298 K": -27, "600 K": -165, "1000 K": -409}, "vibrational_entropy_J_per_K_mol_atoms": {"50 K": 4.0, "100 K": 12.3, "200 K": 25.8, "298 K": 35.0, "600 K": 51.9, "1000 K": 64.5}, "isochoric_heat_capacity_J_per_K_mol_atoms": {"50 K": 7.9, "100 K": 16.3, "200 K": 22.1, "298 K": 23.6, "600 K": 24.6, "1000 K": 24.8}, "isochoric_specific_heat_at_298_K_J_per_g_K": 0.308, "mean_on_site_force_constant_N_per_m": {"Ba": 85, "Y": 94, "S": 89}, "rms_displacement_along_one_axis_at_298_K_Å": {"Ba": 0.094, "Y": 0.09, "S": 0.093}, "rms_displacement_along_one_axis_at_0_K_Å": {"Ba": 0.038, "Y": 0.041, "S": 0.052}, "rms_displacement_by_axis_at_298_K_Å": {"Ba": {"a": 0.095, "b": 0.094, "c": 0.094}, "Y": {"a": 0.091, "b": 0.09, "c": 0.089}, "S": {"a": 0.094, "b": 0.094, "c": 0.092}}}, "structure": {"cell": {"a": 7.355, "b": 12.73, "c": 7.515, "beta": 109.11}, "sites": [["Ba", "2a", 0, 0, 0], ["Ba", "2d", 0, 0.5, 0.5], ["Ba", "4g", 0, 0.34, 0], ["Y", "4h", 0, 0.1677, 0.5], ["S", "4i", 0.2125, 0, 0.7151], ["S", "8j", 0.2461, 0.1798, 0.2784]], "relaxed_in": "r²SCAN+rVV10", "starting_structure": "a guess, made by putting other elements into a known structure and scaling its cell"}, "ground_state": {"method": "r²SCAN+rVV10", "program": "dft", "energy_above_hull_meV_per_atom": 37, "magnetic_order": "none"}, "notes_on_the_results": {"notes": ["The zone's boundary is listed only where a wave doubles the cell. The softest mode there has 80% of its kinetic energy on Ba and 14% on S. Ba moves furthest."]}, "run_times": {"this_property": ["r²SCAN+rVV10 single point, 99 runs: from 16 s (12 atoms, 192 k-points) to 1.7 min (24 atoms, 96 k-points) on 16 vCPUs, summing to 87 min.", "phonopy, phonon spectrum and thermal properties from given force constants (12 atoms): 1 s on 4 vCPUs (AMD EPYC).", "phonopy, phonon density of states from given force constants (12 atoms): 1 s on 4 vCPUs (AMD EPYC).", "phonopy, phonon dispersion from given force constants (12 atoms): 1 s on 4 vCPUs (AMD EPYC).", "Together these used 23 vCPU-hours."]}}